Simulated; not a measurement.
{"property": "how strain changes a point defect's energies", "host": "zircon-type HfSiO4", "formula": "HfSiO4", "defect": "P on a site of Si paired with Y on a site of Hf", "symbol": "P_Si–Y_Hf", "method": "Plane-wave PAW DFT, in a supercell of 180 sites with one k-point away from Γ, Gaussian smearing of 0.01 eV and no symmetry, at 0 K and without vibrations, dispersion or spin–orbit coupling. Each charge starts from its own lowest site, structure and spin, which a search of many sites, rebonded shapes and random moves had found in r²SCAN and HSE06, without strain and with an older build. HSE06 relaxed the atoms to 0.005 eV/Å without strain, and to 0.01 at each strain of the series. DD-r²SCAN, r²SCAN and HSEsol each moved the atoms again, without strain. Each method has its own lattice and elastic constants, and its cutoff's middle is 510 eV in HSE06, 570 eV in DD-r²SCAN, 570 eV in r²SCAN and 570 eV in HSEsol. DD-r²SCAN is a dielectric-dependent global hybrid on r²SCAN, whose 26.9% of exact exchange is the inverse of r²SCAN's optical permittivity. Each relaxed cell was searched for lower electronic states, with an open shell's net spin held. A strained one starts from the unstrained structure and magnetic order, so another form may come lower under strain. Dipoles come from the stress less the perfect supercell's, averaged over the defect's own symmetry. Charged formation energies have Kumagai and Oba's correction, with r²SCAN's static permittivity and its slope in the strain. Their dipoles take the band edge's own slope, in place of the program's estimated offset.", "known_error": "Against measurements, and as a share of their mean size, HSE06 missed the volumes of 12 dopants in Si, Ge, GaAs and diamond by 20% on average, the pressure shifts of 16 levels in Si, Ge, GaAs and InP by 19%, and the traceless dipoles of 6 defects in Si and diamond by 26%, with every clear sign right. Most of those levels' shifts are largely the band's own. No other host was checked, and so no oxide or nitride.", "definitions": "Strain and stress are positive in tension. The conventional cell's a lies along x and its b in the plane of x and y, and tensors are listed as xx, yy, zz, yz, xz and xy. The elastic dipole is minus the formation energy's slope in the strain, with the atoms' chemical potentials fixed. The relaxation volume is that energy's slope in the pressure, where 1 Å³ is 6.24 meV/GPa. It's the crystal's change of volume at a fixed number of sites. An atom's listed neighbours are only its nearest, and may leave out bonds that are over about a tenth longer. A charged defect's values depend on where its electrons go, and have the Fermi level tied to the valence band's top unless they name the conduction band. Where a strain splits either edge, dipoles and slopes take its mean, while the series takes the highest valence state and the lowest conduction one. Under biaxial strain the crystal is a film on the named plane with a free face, and under uniaxial stress a bar along the named direction with free sides, both by linear elasticity. Slopes are for the printed orientation under each equivalent plane or direction. The series takes at each sign the one that lowers the energy most, as if the defect could turn. Each charge is oriented and turned by itself, so the difference of two charges' printed slopes needn't be a level's. The values hold only for the printed form and its copies under the host's symmetry. Any form on an unlike site or along an unlike bond wasn't strained, though it can lie close in energy and have slopes of the other sign.", "notes": ["By the search it can also take the charge -4, at which it wasn't strained.", "All the methods share a supercell and k-point that needn't have the host's symmetry. Where an unpaired electron has nearly equal orbitals to choose from, that can pick one or turn the dipole.", "r²SCAN has no value for the charge +1, since a carrier spread over the supercell.", "In HSEsol the dipole of the charge +1 has other axes than in HSE06, so that state has turned or taken another distortion.", "At a biaxial strain of -2% in HSE06, the charge +1 may have changed its form, as an atom moved 0.18 Å and its spin moved.", "At a biaxial strain of -1% in HSE06, the charge +1 may have changed its form, as an atom moved 0.17 Å, its spin moved and its energy is 18 meV lower than the stresses account for."], "host_crystal": {"space_group": "I4_1/amd", "a_b_c_Å": {"HSE06": [6.591, 6.591, 5.958], "DD-r²SCAN": [6.552, 6.552, 5.937], "r²SCAN": [6.581, 6.581, 5.971], "HSEsol": [6.547, 6.547, 5.927]}, "volume_per_atom_Å3": {"HSE06": 10.78, "DD-r²SCAN": 10.62, "r²SCAN": 10.78, "HSEsol": 10.58}, "bulk_modulus_GPa": {"HSE06": 231, "DD-r²SCAN": 248, "r²SCAN": 235, "HSEsol": 244}, "elastic_constants_in_HSE06_GPa": {"C11": 438, "C12": 66, "C13": 155, "C33": 507, "C44": 116, "C66": 53}, "band_gap_eV": {"HSE06": 7.24, "DD-r²SCAN": 8.67, "r²SCAN": 5.99, "HSEsol": 7.25}, "gap_under_pressure_meV_per_GPa": {"HSE06": 24.6, "DD-r²SCAN": 24.3, "r²SCAN": 24.8, "HSEsol": 22.5}, "dipole_to_add_per_unit_charge_for_the_conduction_band_in_HSE06_eV": [5.8, 5.8, 5.3, 0.0, 0.0, 0.0]}, "states": [{"charge": 1, "net_spin_μB": 1, "structure_in_HSE06": {"point_group_within_0.04_Å": "m", "in_words": "One P has 4 O at 1.53 to 1.54 Å, and lies on a site of Si, which in the perfect crystal has 4 neighbours at a mean 1.62 Å. One Y has 8 O at 2.20 to 2.48 Å, 1 P at 2.99 Å and 1 Si at 3.10 Å, and lies on a site of Hf, which in the perfect crystal has 8 neighbours at a mean 2.19 Å. The largest moments, in μB, are 0.67 on O.", "nearest_atoms_Å": ["Y 0.00 0.02 -1.50", "P 0.00 -0.02 1.50", "O -1.20 -0.02 0.56", "O 1.20 -0.02 0.56", "O 0.00 -1.19 2.48", "O 0.00 1.16 2.48", "O -0.01 2.18 -1.12", "O -2.17 -0.05 -1.90", "O 2.17 -0.04 -1.90", "O 0.00 -2.21 -1.17", "O 0.00 1.25 -3.49", "O 0.00 -1.27 -3.62", "Si 0.00 0.11 -4.59"]}, "Bader_charges_and_volumes_in_HSE06": "P +3.90 e and 2.7 Å³; Y +2.33 e and 11.1 Å³; the perfect host's Hf +2.85 e and 9.4 Å³; the perfect host's O -1.54 e and 13.1 Å³; the perfect host's Si +3.30 e and 2.8 Å³", "elastic_dipole_eV": {"HSE06": [11.1, 14.9, 6.1, -0.2, 0.0, 0.0], "DD-r²SCAN": [11.3, 17.1, 6.7, -0.1, 0.0, 0.0], "HSEsol": [12.2, 11.1, 6.7, -1.4, 0.6, 1.2]}, "relaxation_volume_Å3": {"HSE06": 8.0, "DD-r²SCAN": 8.1, "HSEsol": 6.9}, "relaxation_volume_with_the_Fermi_level_at_the_conduction_band_Å3": {"HSE06": 11.9, "DD-r²SCAN": 12.0, "HSEsol": 10.5}, "slopes_of_the_formation_energy": {"meV_per_%_of_biaxial_strain": {"(0 0 1)": {"HSE06": -223, "DD-r²SCAN": -243, "HSEsol": -192}}, "meV_per_%_of_strain_under_uniaxial_stress": {"[1 0 0]": {"HSE06": -86, "DD-r²SCAN": -85, "HSEsol": -96}, "[0 1 0]": {"HSE06": -126, "DD-r²SCAN": -146, "HSEsol": -85}}}}, {"charge": 0, "net_spin_μB": 0, "structure_in_HSE06": {"point_group_within_0.1_Å": "mm2", "in_words": "One P has 4 O at 1.52 to 1.54 Å, and lies on a site of Si, which in the perfect crystal has 4 neighbours at a mean 1.62 Å. One Y has 8 O at 2.22 to 2.43 Å, 1 Si at 2.98 Å and 1 P at 3.04 Å, and lies on a site of Hf, which in the perfect crystal has 8 neighbours at a mean 2.19 Å.", "nearest_atoms_Å": ["Y 0.00 0.00 -1.52", "P 0.00 0.00 1.52", "O -1.20 0.00 0.59", "O 1.20 0.00 0.59", "O 0.00 -1.18 2.52", "O 0.00 1.18 2.52", "O -2.20 0.00 -1.84", "O 2.20 0.00 -1.84", "O 0.00 -2.18 -1.09", "O 0.00 2.18 -1.09", "O 0.00 1.26 -3.49", "O 0.00 -1.26 -3.49", "Si 0.00 0.00 -4.50"]}, "Bader_charges_and_volumes_in_HSE06": "P +3.90 e and 2.7 Å³; Y +2.33 e and 11.1 Å³", "elastic_dipole_eV": {"HSE06": [10.8, 10.8, 5.7, 0.0, 0.0, 0.0], "DD-r²SCAN": [11.4, 11.5, 6.0, 0.0, 0.0, 0.0], "r²SCAN": [11.1, 11.2, 5.9, 0.0, 0.0, 0.0], "HSEsol": [10.7, 10.8, 5.5, 0.0, 0.0, 0.0]}, "relaxation_volume_Å3": {"HSE06": 6.7, "DD-r²SCAN": 6.6, "r²SCAN": 6.8, "HSEsol": 6.3}, "slopes_of_the_formation_energy": {"meV_per_%_of_biaxial_strain": {"(0 0 1)": {"HSE06": -181, "DD-r²SCAN": -192, "r²SCAN": -186, "HSEsol": -182}}, "meV_per_%_of_strain_under_uniaxial_stress": {"[1 0 0], [0 1 0]": {"HSE06": -86, "DD-r²SCAN": -91, "r²SCAN": -88, "HSEsol": -86}}}}, {"charge": -2, "net_spin_μB": 0, "structure_in_HSE06": {"point_group_within_0.1_Å": "1", "in_words": "One Y has 8 O at 2.22 to 2.38 Å and 2 Si at 3.00 to 3.02 Å, and lies on a site of Hf, which in the perfect crystal has 8 neighbours at a mean 2.19 Å. One P lies between the sites, with 3 O at 1.56 to 1.58 Å and 1 Si at 2.30 Å. A site of Si, which in the perfect crystal has 4 neighbours at a mean 1.62 Å, is empty, with 4 O at 1.54 to 1.78 Å from its middle.", "nearest_atoms_Å": ["Y -2.21 0.33 -0.83", "P 1.14 -0.67 0.17", "O 0.01 0.21 -0.45", "O 1.10 -0.89 1.72", "O 2.34 0.18 -0.40", "O 1.07 1.61 1.90", "O -4.40 0.33 -0.44", "O -2.22 2.52 -1.22", "O -2.17 -1.86 -1.23", "Si 1.09 -2.76 -0.78", "O -2.23 1.59 1.17", "O -2.21 -0.93 1.17", "O -3.48 0.32 -2.83", "O -0.97 0.35 -2.86", "Si -2.22 0.33 2.17", "Si -2.23 0.33 -3.85"]}, "Bader_charges_and_volumes_in_HSE06": "Y +2.32 e and 11.1 Å³; P +2.38 e and 7.0 Å³", "elastic_dipole_eV": {"HSE06": [18.6, 18.4, 28.5, -0.7, -0.3, -1.0], "DD-r²SCAN": [19.6, 18.9, 29.2, -0.9, -0.2, -1.0], "r²SCAN": [19.0, 18.5, 28.3, -0.8, -0.2, -1.0], "HSEsol": [18.5, 17.8, 27.7, -0.9, -0.2, -1.0]}, "relaxation_volume_Å3": {"HSE06": 14.3, "DD-r²SCAN": 13.9, "r²SCAN": 14.3, "HSEsol": 13.3}, "relaxation_volume_with_the_Fermi_level_at_the_conduction_band_Å3": {"HSE06": 6.4, "DD-r²SCAN": 6.1, "r²SCAN": 6.3, "HSEsol": 6.1}, "slopes_of_the_formation_energy": {"meV_per_%_of_biaxial_strain": {"(0 0 1)": {"HSE06": -196, "DD-r²SCAN": -206, "r²SCAN": -199, "HSEsol": -194}}, "meV_per_%_of_strain_under_uniaxial_stress": {"[1 0 0]": {"HSE06": -95, "DD-r²SCAN": -101, "r²SCAN": -97, "HSEsol": -95}, "[0 1 0]": {"HSE06": -92, "DD-r²SCAN": -94, "r²SCAN": -91, "HSEsol": -87}}}}], "levels": [{"transition": "(+1/0)", "notes": ["In HSEsol it lies outside the gap."], "above_the_valence_band_eV": {"HSE06": 0.03, "DD-r²SCAN": 0.73, "HSEsol": 0.0}, "growth_of_its_distance_from_the_valence_band_meV_per_GPa": {"HSE06": -8, "DD-r²SCAN": -9, "HSEsol": -4}, "growth_of_its_distance_from_the_conduction_band_meV_per_GPa": {"HSE06": 32, "DD-r²SCAN": 34, "HSEsol": 26}}, {"transition": "(0/-2)", "notes": ["These charges' lowest forms are different centres, on unlike sites, along unlike axes or with their parts exchanged. So this level and its shifts hold only if the defect can move from one to the other."], "above_the_valence_band_eV": {"HSE06": 6.0, "DD-r²SCAN": 6.94, "r²SCAN": 5.11, "HSEsol": 6.08}, "growth_of_its_distance_from_the_valence_band_meV_per_GPa": {"HSE06": 24, "DD-r²SCAN": 23, "r²SCAN": 23, "HSEsol": 22}, "growth_of_its_distance_from_the_conduction_band_meV_per_GPa": {"HSE06": 1, "DD-r²SCAN": 1, "r²SCAN": 1, "HSEsol": 0}}], "agreement_of_the_methods": "Each of the defect's volumes and slopes has 3 to 4 methods. Of the 16 that aren't close to zero, they agree on every sign, and their range is a median 7% of the largest size. They agree on the order of the charges' volumes.", "series_in_HSE06": {"hydrostatic_pressure": {"volume_change_%": [-1.5, 0.0, 1.5], "pressure_GPa": [3.61, 0.0, -3.33], "band_gap_eV": [7.323, 7.238, 7.152], "charge_+1": {"change_in_formation_energy_meV": [155, 0, -172], "the_same_at_the_conduction_band_meV": [240, 0, -258], "mean_distance_from_P_to_its_4_nearest_O_Å": [1.528, 1.532, 1.535], "mean_distance_from_Y_to_its_7_nearest_O_Å": [2.26, 2.28, 2.294]}, "charge_0": {"change_in_formation_energy_meV": [145, 0, -146], "mean_distance_from_P_to_its_4_nearest_O_Å": [1.528, 1.532, 1.536], "mean_distance_from_Y_to_its_8_nearest_O_Å": [2.288, 2.302, 2.315]}, "charge_-2": {"change_in_formation_energy_meV": [303, 0, -315], "mean_distance_from_Y_to_its_8_nearest_O_Å": [2.287, 2.301, 2.314], "mean_distance_from_P_to_its_3_nearest_O_Å": [1.562, 1.566, 1.57]}, "(+1/0)_above_the_valence_band_eV": [0.02, 0.03, 0.055], "(0/-2)_between_different_centres_above_the_valence_band_eV": [6.077, 5.998, 5.914]}, "biaxial_strain_on_(0 0 1)": {"strain_%": [-2.0, -1.0, 0.0, 1.0, 2.0], "stress_GPa": [-9.11, -4.33, 0.0, 3.88, 7.31], "volume_change_per_unit_strain": 1.39, "band_gap_eV": [7.374, 7.32, 7.238, 7.15, 7.062], "rise_of_the_valence_top_beyond_its_mean_slope_meV": [-2, 1, 0, 5, 11], "charge_+1": {"change_in_formation_energy_meV": [377, 189, 0, -219, -435], "the_same_at_the_conduction_band_meV": [512, 271, 0, -307, -611], "mean_distance_from_P_to_its_4_nearest_O_Å": [1.526, 1.529, 1.532, 1.534, 1.535], "mean_distance_from_Y_to_its_7_nearest_O_Å": [2.251, 2.262, 2.28, 2.292, 2.304]}, "charge_0": {"change_in_formation_energy_meV": [361, 181, 0, -181, -362], "mean_distance_from_P_to_its_4_nearest_O_Å": [1.526, 1.529, 1.532, 1.534, 1.536], "mean_distance_from_Y_to_its_8_nearest_O_Å": [2.284, 2.292, 2.302, 2.311, 2.321]}, "charge_-2": {"change_in_formation_energy_meV": [389, 192, 0, -207, -416], "mean_distance_from_Y_to_its_8_nearest_O_Å": [2.281, 2.291, 2.301, 2.311, 2.321], "mean_distance_from_P_to_its_3_nearest_O_Å": [1.56, 1.563, 1.566, 1.569, 1.571]}, "(+1/0)_above_the_valence_band_eV": [0.015, 0.022, 0.03, 0.068, 0.103], "(0/-2)_between_different_centres_above_the_valence_band_eV": [6.012, 6.003, 5.998, 5.985, 5.971]}, "uniaxial_stress_along_[1 0 0]_unless_another_is_named": {"strain_%": [-1.0, 0.0, 1.0], "stress_GPa": [-4.05, 0.0, 3.74], "volume_change_per_unit_strain": 0.66, "band_gap_eV": [7.277, 7.238, 7.197], "charge_+1": {"direction": ["[1 0 0]", null, "[0 1 0]"], "change_in_formation_energy_meV": [86, 0, -126], "the_same_at_the_conduction_band_meV": [125, 0, -167], "mean_distance_from_P_to_its_4_nearest_O_Å": [1.53, 1.532, 1.533], "mean_distance_from_Y_to_its_7_nearest_O_Å": [2.273, 2.28, 2.285]}, "charge_0": {"change_in_formation_energy_meV": [85, 0, -87], "mean_distance_from_P_to_its_4_nearest_O_Å": [1.531, 1.532, 1.533], "mean_distance_from_Y_to_its_8_nearest_O_Å": [2.297, 2.302, 2.307]}, "charge_-2": {"direction": ["[0 1 0]", null, "[1 0 0]"], "change_in_formation_energy_meV": [86, 0, -95], "mean_distance_from_Y_to_its_8_nearest_O_Å": [2.296, 2.301, 2.306], "mean_distance_from_P_to_its_3_nearest_O_Å": [1.565, 1.566, 1.568]}, "(+1/0)_above_the_valence_band_eV": [0.029, 0.03, 0.069], "(0/-2)_between_different_centres_above_the_valence_band_eV": [5.998, 5.998, 5.994]}}, "run_times": ["HSE06 relaxation and search for lower states of the perfect supercell, in the DFT code (180 atoms): 38 s on one H200.", "HSE06 relaxation and search for lower states, in the DFT code, 4 runs (180 atoms): 46 to 60 s each on one H100.", "HSE06 relaxations and searches for lower states under strain of the perfect supercell, in the DFT code, 4 runs (180 atoms): 69 to 143 s each on one H200.", "HSE06 relaxations and searches for lower states under strain, in the DFT code, 3 runs (180 atoms): 293 to 424 s each on one H100.", "DD-r²SCAN relaxation and search for lower states of the perfect supercell, in the DFT code (180 atoms): 55 s on one H200.", "DD-r²SCAN relaxation and search for lower states, in the DFT code, 3 runs (180 atoms): 62 to 84 s each on one H100.", "r²SCAN relaxation and search for lower states of the perfect supercell, in the DFT code (180 atoms): 201 s on 16 vCPUs (AMD EPYC).", "r²SCAN relaxation and search for lower states, in the DFT code, 3 runs (180 atoms): 321 to 1,211 s each on 16 vCPUs (AMD EPYC 9755, Intel Xeon Platinum 8175M, Intel Xeon Platinum 8259CL).", "HSEsol relaxation and search for lower states of the perfect supercell, in the DFT code (180 atoms): 69 s on one H100.", "HSEsol relaxation and search for lower states, in the DFT code, 3 runs (180 atoms): 58 to 123 s each on one H100."]}